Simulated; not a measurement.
{"material": "P6₃/mmc MoSe₂(0001) on Fd-3m ZnGa₂O₄(111)", "family": "junctions of semiconductors and insulators", "design": {"substrate": "ZnGa2O4", "film": "MoSe2", "fit": 1}, "method": "One abrupt interface between two stoichiometric slabs in vacuum, at 0 K, with the film strained to the substrate. Indices are on the axes of each space group's standard setting. Each crystal was relaxed beforehand in r²SCAN+rVV10 in VASP. The learned potential PET-MAD ranked its faces and endings, and with D3 chose the arrangement, and but for magnetic metals and some other magnets set the film's thinning and inner displacements and each slab's far face, which DFT holds as they are. r²SCAN+rVV10 in our DFT code (PAW, 480 eV, dipole correction) relaxed up to 6 Å on each side of the interface, and the same atoms of each slab alone, for up to three pairs of endings. The values are those of the pair with the highest work of separation less the cost of its two cuts, which is the potential's less what the bare slabs gain in DFT. Band edges are those of the unstrained bulk crystals in HSE06, plus any spin–orbit shift from r²SCAN in VASP, lined up by the atoms' potentials in each slab's middle, and followed to the interface along any field there.", "check_against_measurements": {"summary": "The valence offsets were compared with published measurements on 103 pairs, whatever face was measured, and the conduction offsets on 40, many of them derived from measured gaps. They were 0.91 and 0.93 eV off (root mean square). Half of the valence offsets were within 0.38 eV, but 19 missed by over 1 eV, and the worst by 3.9 eV. Sorted afterwards, those with a face that is said to be made neutral by a partly filled plane, or with a warning of a field, did no better than predicting no change, and those with a gap of over 6 eV were about 1.2 eV off. The work and the dipole are unchecked. About a fifth of the library was added after this comparison: most of its magnets, ordered alloys and semimetals, every crystal of over 24 atoms, and those with Pr, Nd or a noble gas.", "properties": {"valence offset": {"bar": "missed, with a mean error in a change of 0.92 eV, against a bar of 0.35 and 1.76 for predicting no change", "least_change_taken_as_resolved": "0.95 eV"}, "conduction offset": {"bar": "missed, with a mean error in a change of 0.70 eV, against a bar of 0.35 and 1.42 for predicting no change", "least_change_taken_as_resolved": "0.95 eV"}}}, "known_limit": "Our DFT code often warns that a k-mesh, which is shifted off Γ, lacks the crystal's symmetry. For 107 bulk crystals with that warning, the HSE06 gaps were within 0.1 eV of VASP's. Its effect on the slabs is untested.", "warnings": ["Nothing tests how far the two crystals would react in time, or whether this interface could be grown. Other faces, endings or oxygen contents can give very different values."], "caution": "Some of these results are doubtful; see the notes after them.", "substrate": {"formula": "ZnGa2O4", "space_group": "Fd-3m", "lattice_lengths_A": [8.322, 8.322, 8.322], "face": "(111)", "cells_in_the_ending": 2, "outer_planes_before_relaxing": "Ga, Zn₂ at 0.6 Å, O₈ at 1.3 Å, Ga₆ at 2.4 Å", "on_the_relaxed_bare_face": "each element's outermost atom lies at a depth of 0.0 Å for Ga, 0.7 Å for Zn and 0.8 Å for O", "hse06_gap_eV": 4.42, "r2scan_rvv10_gap_without_spin_orbit_coupling_eV": 3.2, "spin_orbit_coupling_included": true, "bare_ionisation_energy_eV": 6.49, "bare_electron_affinity_eV": 2.07}, "film": {"formula": "MoSe2", "space_group": "P6_3/mmc", "lattice_lengths_A": [3.31, 3.31, 13.126], "face": "(0001)", "cells_in_the_ending": 1, "outer_planes_before_relaxing": "Se, Mo at 1.7 Å", "on_the_relaxed_bare_face": "each element's outermost atom lies at a depth of 0.0 Å for Se and 1.6 Å for Mo", "note": "The lattice lengths are the unstrained crystal's, and the bare levels the strained film's.", "hse06_gap_eV": 1.4, "r2scan_rvv10_gap_without_spin_orbit_coupling_eV": 1.0, "spin_orbit_coupling_included": true, "bare_ionisation_energy_eV": 5.51, "bare_electron_affinity_eV": 4.11}, "fit": "6 cells of MoSe₂(0001) on 2 of ZnGa₂O₄(111), with [1-100] along [1-10], in 60.0 Å² and 184 atoms; the film is strained by +2.6% and +2.6% in the plane and −1.1% along its normal", "values": {"valence_offset_eV": 0.27, "conduction_offset_eV": -2.75, "work_of_separation_J_per_m2": 0.79, "shortest_distance_across_A": 2.33, "interface_dipole_eV": -0.71, "alignment": "straddling (type I), with the lower conduction edge in MoSe₂ and the higher valence edge in MoSe₂"}, "standard_errors": {}, "definitions": {"valence_offset_eV": "The film's valence edge less the substrate's.", "conduction_offset_eV": "The film's conduction edge less the substrate's.", "work_of_separation_J_per_m2": "The energy to part the interface into two relaxed slabs, with the film still strained.", "shortest_distance_across_A": "The shortest distance between an atom of the substrate and one of the film.", "interface_dipole_eV": "How far joining raises the film's levels against the substrate's, from where a common vacuum level puts them."}, "search": ["the learned potential PET-MAD, with D3's dispersion, relaxed 32 placings, and has a work of separation of 0.79 J/m² for this one", "ZnGa₂O₄(111) is made neutral by a partly filled outer plane, and ends, before relaxing and in 2 cells of its face, in Ga, Zn₂ at 0.6 Å, O₈ at 1.3 Å, Ga₆ at 2.4 Å", "MoSe₂ ends, before relaxing and in one cell of its face, in Se, Mo at 1.7 Å"], "other_endings": [], "bonding": "shortest distance across 2.33 Å (Se–Ga, the film's atom first); contacts within 1.17 times their covalent radii and 0.7 Å of both atoms' shortest: Se–Ga 1.7 per nm² at 2.33 Å", "structure": {"cell_A": [[-2.942, 5.096, 0.0], [-8.827, -5.096, 0.0], [0.0, 0.0, 57.6]], "symbols": "Ga Zn Zn O O O O O O O O Ga Ga Ga Ga Ga Ga O O O O O O O O Zn Zn Ga Ga Zn Zn O O O O O O O O Ga Ga Ga Ga Ga Ga O O O O O O O O Zn Zn Ga Ga Zn Zn O O O O O O O O Ga Ga Ga Ga Ga Ga O O O O O O O O Zn Zn Ga Ga Zn Zn O O O O O O O O Ga Ga Ga Ga Ga Ga O O O O O O O O Zn Zn Ga Se Mo Se Se Mo Se Se Mo Se Se Mo Se Se Mo Se Se Mo Se Se Mo Se Se Mo Se Se Mo Se Se Mo Se Se Mo Se Se Mo Se Se Mo Se Se Mo Se Se Mo Se Se Mo Se Se Mo Se Se Mo Se Se Mo Se Se Mo Se Se Mo Se Se Mo Se Se Mo Se Se Mo Se", "substrate_atoms": 112, "positions_from_the_learned_potential_A": [[-5.89, 3.39, 6.99], [-8.92, 1.65, 7.69], [-2.86, 1.74, 7.73], [-7.44, -2.47, 8.01], [-7.25, 2.6, 7.85], [-8.8, -0.12, 8.01], [-4.54, 2.58, 7.84], [-10.18, -2.48, 8.05], [-2.98, -0.13, 7.84], [-0.04, -0.02, 8.14], [-5.85, 0.02, 8.16], [-4.49, -0.83, 9.19], [-4.32, 4.3, 9.22], [-5.91, 1.62, 9.19], [-10.25, -0.83, 9.0], [-7.38, -0.87, 8.98], [-8.79, -3.37, 9.0], [-2.94, -1.69, 10.04], [-8.81, -1.69, 10.14], [-7.22, 0.8, 10.32], [-10.45, 0.76, 10.28], [-5.86, -1.56, 10.32], [-1.37, 0.77, 10.32], [-4.5, 0.8, 10.3], [-2.96, 3.53, 10.32], [-5.93, -3.42, 10.95], [-2.9, 1.72, 10.98], [-8.79, -5.08, 11.52], [-5.92, -0.02, 11.55], [-5.88, 3.4, 12.13], [-8.84, -1.7, 12.07], [-4.55, -0.77, 12.8], [-1.34, -0.77, 12.8], [-5.88, 1.54, 12.8], [-10.43, -0.77, 12.8], [-7.22, -0.77, 12.8], [-8.83, -3.55, 12.8], [-8.83, 1.7, 12.91], [-2.94, 1.7, 12.91], [-1.47, 0.85, 13.95], [-7.36, -4.25, 13.95], [-2.94, 3.4, 13.95], [-7.36, 0.85, 13.95], [-4.41, 0.85, 13.95], [-5.88, -1.7, 13.95], [-8.83, -5.1, 14.98], [-5.88, 0.0, 14.98], [-4.28, 2.47, 15.09], [-4.55, -2.63, 15.09], [-2.94, 0.16, 15.09], [-7.22, -2.63, 15.09], [-1.61, 2.47, 15.09], [-8.83, 0.16, 15.09], [-5.88, 3.4, 15.75], [-8.83, -1.7, 15.75], [-5.88, -3.4, 16.35], [-2.94, 1.7, 16.35], [-8.83, -5.1, 16.95], [-5.88, 0.0, 16.95], [-1.61, 0.93, 17.6], [-7.22, -4.17, 17.6], [-2.94, 3.24, 17.6], [-7.49, 0.93, 17.6], [-4.28, 0.93, 17.6], [-5.88, -1.85, 17.6], [-5.88, 3.4, 17.71], [-8.83, -1.7, 17.71], [-7.36, -2.55, 18.75], [-4.41, -2.55, 18.75], [-8.83, 0.0, 18.75], [-4.41, 2.55, 18.75], [-1.47, 2.55, 18.75], [-2.94, -0.0, 18.75], [-5.88, -3.4, 19.79], [-2.94, 1.7, 19.79], [-10.16, -0.93, 19.9], [-1.61, -0.93, 19.9], [-8.83, -3.24, 19.9], [-4.28, -0.93, 19.9], [-7.49, -0.93, 19.9], [-5.88, 1.85, 19.9], [-8.82, -5.09, 20.64], [-5.89, -0.0, 20.57], [-2.91, -1.68, 21.15], [-8.87, -1.72, 21.18], [-5.93, -3.42, 21.73], [-2.9, 1.72, 21.76], [-7.48, -2.47, 22.38], [-4.31, -2.49, 22.37], [-8.82, -0.14, 22.38], [-4.54, 2.61, 22.38], [-10.16, -2.47, 22.43], [-2.95, -0.14, 22.38], [-2.95, 5.09, 22.58], [-5.89, -0.0, 22.58], [-4.35, -0.87, 23.48], [-4.39, 4.26, 23.72], [-5.88, 1.76, 23.48], [-10.33, -0.86, 23.71], [-7.44, -0.9, 23.48], [-8.85, -3.42, 23.71], [-5.93, 3.37, 24.53], [-8.79, -1.67, 24.57], [-7.22, 0.79, 24.75], [-7.46, -4.3, 24.67], [-5.86, -1.55, 24.75], [-1.38, 0.77, 24.71], [-4.55, 0.77, 24.74], [-2.96, 3.51, 24.71], [-5.93, -3.43, 25.08], [-2.89, 1.72, 25.03], [-5.88, 0.0, 25.71], [-3.9, -0.02, 50.61], [-2.93, 1.67, 48.98], [-3.91, -0.03, 47.36], [-2.93, 1.67, 44.12], [-3.91, -0.03, 42.49], [-2.93, 1.67, 40.86], [-3.91, -0.03, 37.64], [-2.93, 1.67, 36.0], [-3.91, -0.03, 34.37], [-2.92, 1.69, 31.16], [-3.87, -0.02, 29.56], [-2.93, 1.68, 27.91], [-6.85, -1.72, 50.61], [-5.87, -0.02, 48.98], [-6.85, -1.72, 47.36], [-5.87, -0.03, 44.12], [-6.85, -1.73, 42.49], [-5.87, -0.03, 40.86], [-6.85, -1.73, 37.64], [-5.87, -0.03, 36.0], [-6.85, -1.73, 34.37], [-5.89, -0.01, 31.16], [-6.9, -1.75, 29.56], [-5.88, -0.0, 28.06], [-6.85, 1.67, 50.61], [-5.87, 3.37, 48.98], [-6.85, 1.67, 47.36], [-5.87, 3.37, 44.12], [-6.85, 1.67, 42.49], [-5.87, 3.37, 40.86], [-6.85, 1.67, 37.64], [-5.87, 3.37, 36.0], [-6.85, 1.67, 34.37], [-5.87, 3.4, 31.19], [-6.88, 1.74, 29.57], [-5.87, 3.39, 27.9], [-9.79, -3.42, 50.61], [-8.81, -1.72, 48.98], [-9.79, -3.42, 47.36], [-8.82, -1.73, 44.12], [-0.97, 1.67, 42.49], [-8.82, -1.72, 40.86], [-0.97, 1.67, 37.64], [-8.81, -1.73, 36.0], [-0.97, 1.67, 34.37], [-8.84, -1.73, 31.16], [-9.79, -3.43, 29.52], [-8.83, -1.73, 27.88], [-9.79, -0.02, 50.61], [-8.81, 1.67, 48.98], [-9.79, -0.03, 47.36], [-8.82, 1.67, 44.12], [-9.8, -0.03, 42.49], [-8.82, 1.67, 40.86], [-9.8, -0.03, 37.64], [-8.81, 1.67, 36.0], [-9.79, -0.03, 34.37], [-8.85, 1.67, 31.18], [-9.81, -0.04, 29.52], [-8.84, 1.68, 27.93], [-3.9, 3.37, 50.61], [-11.75, -0.02, 48.98], [-3.91, 3.37, 47.36], [-2.93, 5.07, 44.12], [-3.91, 3.37, 42.49], [-2.93, 5.07, 40.86], [-3.91, 3.37, 37.64], [-2.93, 5.07, 36.0], [-3.91, 3.37, 34.37], [-2.94, 5.07, 31.15], [-3.92, 3.39, 29.53], [-2.94, 5.06, 27.86]], "relaxed_positions_A": [[-5.89, 3.39, 6.99], [-8.92, 1.65, 7.69], [-2.86, 1.74, 7.73], [-7.44, -2.47, 8.01], [-7.25, 2.6, 7.85], [-8.8, -0.12, 8.01], [-4.54, 2.58, 7.84], [-10.18, -2.48, 8.05], [-2.98, -0.13, 7.84], [-0.04, -0.02, 8.14], [-5.85, 0.02, 8.16], [-4.49, -0.83, 9.19], [-4.32, 4.3, 9.22], [-5.91, 1.62, 9.19], [-10.25, -0.83, 9.0], [-7.38, -0.87, 8.98], [-8.79, -3.37, 9.0], [-2.94, -1.69, 10.04], [-8.81, -1.69, 10.14], [-7.22, 0.8, 10.32], [-10.45, 0.76, 10.28], [-5.86, -1.56, 10.32], [-1.37, 0.77, 10.32], [-4.5, 0.8, 10.3], [-2.96, 3.53, 10.32], [-5.93, -3.42, 10.95], [-2.9, 1.72, 10.98], [-8.79, -5.08, 11.52], [-5.92, -0.02, 11.55], [-5.88, 3.4, 12.13], [-8.84, -1.7, 12.07], [-4.55, -0.77, 12.8], [-1.34, -0.77, 12.8], [-5.88, 1.54, 12.8], [-10.43, -0.77, 12.8], [-7.22, -0.77, 12.8], [-8.83, -3.55, 12.8], [-8.83, 1.7, 12.91], [-2.94, 1.7, 12.91], [-1.47, 0.85, 13.95], [-7.36, -4.25, 13.95], [-2.94, 3.4, 13.95], [-7.36, 0.85, 13.95], [-4.41, 0.85, 13.95], [-5.88, -1.7, 13.95], [-8.83, -5.1, 14.98], [-5.88, 0.0, 14.98], [-4.28, 2.47, 15.09], [-4.55, -2.63, 15.09], [-2.94, 0.16, 15.09], [-7.22, -2.63, 15.09], [-1.61, 2.47, 15.09], [-8.83, 0.16, 15.09], [-5.88, 3.4, 15.75], [-8.83, -1.7, 15.75], [-5.88, -3.4, 16.35], [-2.94, 1.7, 16.35], [-8.83, -5.1, 16.95], [-5.88, 0.0, 16.95], [-1.61, 0.93, 17.6], [-7.22, -4.17, 17.6], [-2.94, 3.24, 17.6], [-7.49, 0.93, 17.6], [-4.28, 0.93, 17.6], [-5.88, -1.85, 17.6], [-5.88, 3.4, 17.71], [-8.83, -1.7, 17.71], [-7.36, -2.55, 18.75], [-4.41, -2.55, 18.75], [-8.83, 0.0, 18.75], [-4.41, 2.55, 18.75], [-1.47, 2.55, 18.75], [-2.94, 0.0, 18.75], [-5.88, -3.4, 19.79], [-2.94, 1.7, 19.79], [-10.16, -0.93, 19.9], [-1.61, -0.93, 19.9], [-8.83, -3.24, 19.9], [-4.28, -0.93, 19.9], [-7.49, -0.93, 19.9], [-5.88, 1.85, 19.9], [-8.82, -5.09, 20.63], [-5.89, -0.0, 20.54], [-2.91, -1.68, 21.13], [-8.87, -1.72, 21.17], [-5.93, -3.42, 21.71], [-2.9, 1.72, 21.74], [-7.48, -2.48, 22.39], [-4.31, -2.49, 22.36], [-8.83, -0.14, 22.39], [-4.54, 2.62, 22.38], [-10.16, -2.47, 22.45], [-2.94, -0.14, 22.38], [-2.95, 5.09, 22.58], [-5.89, -0.0, 22.56], [-4.35, -0.87, 23.46], [-4.39, 4.26, 23.7], [-5.87, 1.76, 23.46], [-10.33, -0.86, 23.7], [-7.43, -0.89, 23.46], [-8.85, -3.42, 23.7], [-5.93, 3.37, 24.53], [-8.78, -1.67, 24.58], [-7.22, 0.8, 24.73], [-7.47, -4.31, 24.7], [-5.86, -1.55, 24.73], [-1.37, 0.76, 24.73], [-4.54, 0.78, 24.72], [-2.96, 3.52, 24.73], [-5.93, -3.42, 24.98], [-2.89, 1.73, 24.95], [-5.88, 0.0, 25.66], [-3.91, -0.02, 50.54], [-2.94, 1.68, 48.91], [-3.92, -0.02, 47.29], [-2.94, 1.68, 44.05], [-3.92, -0.02, 42.41], [-2.94, 1.68, 40.78], [-3.92, -0.02, 37.56], [-2.94, 1.68, 35.93], [-3.92, -0.02, 34.3], [-2.91, 1.7, 31.05], [-3.85, -0.03, 29.46], [-2.93, 1.67, 27.79], [-6.86, -1.72, 50.54], [-5.88, -0.02, 48.91], [-6.86, -1.72, 47.29], [-5.88, -0.02, 44.05], [-6.86, -1.72, 42.41], [-5.88, -0.02, 40.78], [-6.86, -1.72, 37.56], [-5.88, -0.02, 35.93], [-6.86, -1.72, 34.3], [-5.89, -0.02, 31.05], [-6.93, -1.77, 29.45], [-5.89, -0.01, 27.99], [-6.86, 1.68, 50.54], [-5.88, 3.38, 48.91], [-6.86, 1.68, 47.29], [-5.88, 3.38, 44.05], [-6.86, 1.68, 42.41], [-5.88, 3.38, 40.78], [-6.86, 1.68, 37.56], [-5.88, 3.38, 35.93], [-6.86, 1.68, 34.3], [-5.85, 3.39, 31.09], [-6.89, 1.76, 29.47], [-5.88, 3.39, 27.77], [-9.8, -3.42, 50.54], [-8.82, -1.72, 48.91], [-9.8, -3.42, 47.29], [-8.83, -1.72, 44.05], [-0.98, 1.68, 42.41], [-8.83, -1.72, 40.78], [-0.98, 1.68, 37.56], [-8.82, -1.72, 35.93], [-0.98, 1.68, 34.3], [-8.86, -1.74, 31.06], [-9.79, -3.42, 29.39], [-8.83, -1.74, 27.73], [-9.8, -0.02, 50.54], [-8.82, 1.68, 48.91], [-9.8, -0.02, 47.29], [-8.83, 1.68, 44.05], [-9.81, -0.02, 42.41], [-8.83, 1.68, 40.78], [-9.81, -0.02, 37.56], [-8.82, 1.68, 35.93], [-9.8, -0.02, 34.3], [-8.87, 1.66, 31.07], [-9.81, -0.05, 29.4], [-8.84, 1.68, 27.81], [-3.91, 3.38, 50.54], [-11.76, -0.02, 48.91], [-3.92, 3.38, 47.29], [-2.94, 5.07, 44.05], [-3.92, 3.38, 42.41], [-2.94, 5.08, 40.78], [-3.92, 3.38, 37.56], [-2.94, 5.08, 35.93], [-3.92, 3.38, 34.3], [-2.94, 5.07, 31.02], [-3.93, 3.38, 29.41], [-2.94, 5.06, 27.72]], "largest_force_eV_per_A": 0.069}, "notes_on_the_results": {"warnings": ["Alone, the slab of ZnGa₂O₄ carries a field, by which its bare levels were moved 0.12 eV.", "Alone, the slab of ZnGa₂O₄ has states deep in its gap, as a face that isn't fully reconstructed does. Its bare levels, the dipole and the work may therefore be far from a real surface's, and so may the line-up where the crystals hardly bond."]}, "run_times": ["structure search with the learned potential PET-MAD and D3 (184 atoms): 457 s on 16 vCPUs (AMD EPYC).", "r²SCAN+rVV10 potentials and edges of a bulk crystal in our DFT code, 2 runs (6 to 14 atoms): 4 to 5 s each on 16 vCPUs (AMD EPYC).", "HSE06 band edges of a bulk crystal in our DFT code, 2 runs (6 to 14 atoms): 9 to 18 s each on 16 vCPUs (AMD EPYC, Intel Xeon).", "r²SCAN+rVV10 relaxation of a slab in our DFT code, 3 runs (72 to 184 atoms): 62 to 1,254 s each on 16 vCPUs (AMD EPYC).", "r²SCAN+rVV10 single point of a slab in our DFT code, 3 runs (72 to 184 atoms): 34 to 451 s each on 16 vCPUs (AMD EPYC, Intel Xeon)."]}